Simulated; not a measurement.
{"formula": "MnIr6Ga5", "space_group": "Cmmm", "property": "magnetocrystalline anisotropy and orbital moments", "method": {"name": "r²SCAN with spin–orbit coupling, in the projected form, by second variation, summed by tetrahedra", "program": "dft", "known_error": "On 20 ferromagnetic metals in our tests, given their measured structures and orders, it had the measured easy direction for 16 and the anisotropy constant within a factor of two for 10, but another order can reverse its sign. r²SCAN has no unique form for spins that can tilt. On 60 random magnets with small cells, in the DFT code but with smearing, older PAW data and coarser k-meshes, the spin–orbit part in its multicollinear form, which we trust less, differed from the projected form's by a median of 21%, and had the other sign for 6. In the projected form, second variation came within 10% of self-consistent runs for 56 of the 58 of those that had both."}, "notes": ["The anisotropy field is 2K/M, the magnetic hardness is √(K/μ₀M²), and the bound on the energy product is for a coercivity as large as that field.", "With so heavy an element, second variation can be a third off a self-consistent result.", "The anisotropy is for 0 K, and includes the dipolar energy. We haven't tested the orbital moments against measurements.", "An element's sites are numbered as they come in the structure.", "The remaining notes are on the crystal's structure and ground state.", "r²SCAN can give a metal moments that are too large, or that the real one lacks, and can choose the wrong order."], "values": {"anisotropy_constant_MJ_per_m3": 0.68, "anisotropy_energy_meV_per_magnetic_atom": 0.7, "easy_axis": "b", "hard_axis": "c", "direction_is_clear_of_the_k_point_error": true, "anisotropy_field_T": 5.1, "magnetic_hardness_parameter": 2.78, "bound_on_the_energy_product_kJ_per_m3": 22, "spin_magnetisation_T": 0.33, "orbital_moments_μB": {"spins along b": {"Mn": 0.043, "Ir1": 0.003, "Ir2": 0.002}, "spins along a": {"Mn": 0.045, "Ir1": 0.003, "Ir2": -0.001}}}, "structure": {"cell": {"a": 4.276, "b": 12.836, "c": 6.055}, "sites": [["Mn", "2a", 0, 0, 0], ["Ir", "4l", 0, 0.5, 0.2574], ["Ir", "8n", 0, 0.1694, 0.2507], ["Ga", "2d", 0, 0, 0.5], ["Ga", "4i", 0, 0.3382, 0], ["Ga", "4j", 0, 0.3333, 0.5]], "relaxed_in": "r²SCAN", "starting_structure": "a guess, made by putting other elements into a known structure and scaling its cell"}, "ground_state": {"method": "r²SCAN", "program": "dft", "energy_above_hull_meV_per_atom": 0, "magnetic_order": "ferromagnetic"}, "notes_on_the_results": {"notes": ["Spin–orbit coupling is added to the collinear state by second variation. In r²SCAN the spin moments within atomic spheres are Mn 3.92, Ir1 0.18, Ir2 0.11 μB.", "The easiest direction is b. Spins along a cost 0.70 meV per magnetic atom more, and along c, the hardest, 0.78. The barrier between the first two is K = 0.68 MJ/m³, to within about 0.06 from the k-points and how they are summed.", "In meV per magnetic atom, the energy along a less that along b is made of +0.75 from spin–orbit coupling in second variation with smearing, −0.01 from removing the smearing and −0.03 from the dipolar fields between the atoms (without a sample's shape). Half the change in each element's spin–orbit energy is Mn −0.02, Ir +0.78, Ga −0.02. That splits what two elements cause together equally between them, and would add up to the first part if second order were exact.", "Orbital moments are means over a site's atoms, projected on orthogonalised (Löwdin) atomic orbitals, in second variation, and positive where parallel to the atom's spin.", "The dipolar part is summed over the spin density of the run without spin–orbit coupling. It leaves out each atom's field on itself, taking an atom to be all the points that lie nearest to it.", "In its projected form, r²SCAN sees the spin density only along the direction that is being tested, so a tilt of the spins away from that direction has no exchange field.", "The finest k-mesh has 8,100 points. The directions' energies are summed on it by tetrahedra, which have no smearing but converge more slowly with the k-mesh. The density, the spin and orbital moments and the elements' shares have a Gaussian smearing of 0.1 eV. The PAW data and the cutoff, of 627 eV, are the defaults of the DFT code."]}, "run_times": {"this_property": ["r²SCAN single point (12 atoms, 300 k-points, spin-polarised): 26 s on 8 vCPUs (Intel Xeon).", "NumPy and SciPy, dipolar sum over the spin density: 4 s on 8 vCPUs (Intel Xeon).", "r²SCAN single point with force-theorem magnetic anisotropy, continued from the converged state, 2 runs (12 atoms, 300 k-points, spin-polarised): 4.3 min (2,400-point k-mesh for the non-self-consistent bands) and 9.5 min (8,100-point k-mesh for the non-self-consistent bands) on 8 vCPUs (Intel Xeon).", "Together these used 1.9 vCPU-hours."]}}